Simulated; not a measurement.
{"series": "Pairs of As on a site of C with a defect between the sites in diamond, at the charge 0", "what_changes": "the partner", "about": "These values are gathered from the members' own records, and the series may have further members that aren't given here. A pair of members is compared in the methods that have both. The methods disagree on it if two put it in opposite orders, each by more than any stated margin, and it's otherwise too close to tell if one is within that margin. Signs are counted likewise. A percentage is null where the mean size is within the margin. Agreement between methods doesn't show that they're right.", "quantities": [{"quantity": "the relaxation volume, in Å³", "methods_and_checks": ["Plane-wave PAW DFT, from supercells' stresses, with each method on its own lattice. Against measurements, and as a share of their mean size, HSE06 missed the volumes of 12 dopants in Si, Ge, GaAs and diamond by 20% on average, the pressure shifts of 16 levels in Si, Ge, GaAs and InP by 19%, and the traceless dipoles of 6 defects in Si and diamond by 26%, with every clear sign right. Most of those levels' shifts are largely the band's own. No other host was checked, and so no oxide or nitride."], "members": [{"member": "an interstitial C", "HSE06": 20.6, "DD-r²SCAN": 20.8, "r²SCAN": 21.3}, {"member": "an interstitial H", "HSE06": 13.9, "DD-r²SCAN": 14.0, "r²SCAN": 14.3}], "agreement": {"margin": 0.7, "all methods": {"on_each_member's_sign": {"agree": 2, "disagree": 0}, "on_each_pair's_order": {"agree": 1, "disagree": 0}}, "DD-r²SCAN against HSE06": {"on_each_member's_sign": {"agree": 2, "disagree": 0}, "on_each_pair's_order": {"agree": 1, "disagree": 0}, "mean_difference": 0.15, "mean_absolute_difference_as_percent_of_the_mean_size": 0.9, "mean_absolute_difference_in_changes_between_members_as_percent_of_their_mean_size": 1.5}, "r²SCAN against HSE06": {"on_each_member's_sign": {"agree": 2, "disagree": 0}, "on_each_pair's_order": {"agree": 1, "disagree": 0}, "mean_difference": 0.55, "mean_absolute_difference_as_percent_of_the_mean_size": 3.2, "mean_absolute_difference_in_changes_between_members_as_percent_of_their_mean_size": 4.5}}}]}